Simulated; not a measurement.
{"material": "P-6m2 ZrTe(10-10) on I4/mmm Ca₄Bi₂O(001)", "family": "metals on semiconductors and insulators", "design": {"substrate": "Ca4Bi2O", "film": "ZrTe", "fit": 1}, "method": "One abrupt interface between two stoichiometric slabs in vacuum, at 0 K, with the film strained to the substrate. Indices are on the axes of each space group's standard setting. Each crystal was relaxed beforehand in r²SCAN+rVV10 in VASP. The learned potential PET-MAD ranked its faces and endings, and with D3 chose the arrangement, and but for magnetic metals and some other magnets set the film's thinning and inner displacements and each slab's far face, which DFT holds as they are. r²SCAN+rVV10 in our DFT code (PAW, 480 eV, dipole correction) relaxed up to 6 Å on each side of the interface, and the same atoms of each slab alone, for up to three pairs of endings. The values are those of the pair with the highest work of separation less the cost of its two cuts, which is the potential's less what the bare slabs gain in DFT. Band edges are those of the unstrained bulk crystals in HSE06, plus any spin–orbit shift from r²SCAN in VASP, lined up by the atoms' potentials in each slab's middle, and followed to the interface along any field there.", "check_against_measurements": {"summary": "The barriers were compared with published measurements on 249 pairs, whatever face was measured and with a pair's two barriers related by its measured gap, and were 0.45 eV off for electrons and 0.53 for holes (root mean square), with the largest misses on wide gaps. Their differences between two substrates under one metal beat predicting none, though for electrons only narrowly without the gaps of over 5 eV, but those between two metals on one substrate didn't: they were 0.44 eV off against 0.38, though 70% of those measured at 0.2 eV or more had the right sign. The works were compared with those of 62 pairs, mostly from liquid drops on ceramics or glass and then raised by 28% (the median by which the solid metals' calculated surface energies exceed their liquids' measured surface tensions), and were 0.76 J/m² too high on average, most of all on nitrides, SiC and diamond, and their differences were worse than predicting none (1.04 against 0.54 J/m²). The dipole is unchecked. Where two metals' barriers were calculated to differ by 0.65 eV or more, the measured difference was typically a third of that, so a ranking of metals is the calculation's, and may not hold in real contacts. The 25 electron barriers that were calculated at 0.6 eV or less, with 1.5 eV or more for holes, were 0.5 eV too low on average. About a fifth of the library was added after this comparison: most of its magnets, ordered alloys and semimetals, every crystal of over 24 atoms, and those with Pr, Nd or a noble gas. Eleven electron barriers with those metals, seven of them Cr's, were then 0.77 eV off, or 0.43 without Cr on BN, which was 2.2 eV too low. Three more were stopped unfinished.", "properties": {"electron barrier": {"bar": "missed, with an error in a change of substrate of 0.63 eV, against a bar of 0.40 and 1.31 for predicting no change", "least_change_taken_as_resolved": "0.65 eV"}, "hole barrier": {"bar": "missed, with an error in a change of substrate of 0.80 eV, against a bar of 0.40 and 1.71 for predicting no change", "least_change_taken_as_resolved": "0.8 eV"}}, "failed": {"a barrier's change between two metals on one substrate": "an error of 0.44 eV, against a bar of 0.40 and 0.38 for predicting no change", "work of separation": "an error in a change of 1.04 J/m², against a bar of 0.45 and 0.54 for predicting no change"}}, "known_limit": "Against measurements of liquid metals on crystals with a gap, this method's works of separation did worse than predicting no change. They are those of ideal, clean faces, and can be many times the measured ones, above all on diamond, SiC and nitrides. Our DFT code often warns that a k-mesh, which is shifted off Γ, lacks the crystal's symmetry. For 107 bulk crystals with that warning, the HSE06 gaps were within 0.1 eV of VASP's. Its effect on the slabs is untested.", "warnings": ["Nothing tests how far the two crystals would react in time, or whether this interface could be grown. Other faces, endings or oxygen contents can give very different values."], "caution": "Some of these results are doubtful; see the notes after them.", "substrate": {"formula": "Ca4Bi2O", "space_group": "I4/mmm", "lattice_lengths_A": [4.722, 4.722, 16.466], "face": "(001)", "cells_in_the_ending": 1, "outer_planes_before_relaxing": "Ca, Bi at 0.4 Å, Ca₂O at 2.7 Å", "on_the_relaxed_bare_face": "each element's outermost atom lies at a depth of 0.0 Å for Ca, 0.2 Å for Bi and 2.5 Å for O", "hse06_gap_eV": 0.92, "r2scan_rvv10_gap_without_spin_orbit_coupling_eV": 1.15, "spin_orbit_coupling_included": true, "bare_ionisation_energy_eV": 3.53, "bare_electron_affinity_eV": 2.6}, "film": {"formula": "ZrTe", "space_group": "P-6m2", "lattice_lengths_A": [3.785, 3.785, 3.873], "face": "(10-10)", "cells_in_the_ending": 1, "outer_planes_before_relaxing": "Te, Zr at 1.1 Å", "on_the_relaxed_bare_face": "each element's outermost atom lies at a depth of 0.0 Å for Te and 1.3 Å for Zr", "note": "The lattice lengths are the unstrained crystal's, and the bare levels the strained film's.", "bare_work_function_eV": 4.51}, "fit": "8 cells of ZrTe(10-10) on 5 of Ca₄Bi₂O(001), with [1-213] along [2-10], in 111.5 Å² and 169 atoms; the film is strained by −1.4% and −3.6% in the plane and +2.8% along its normal", "values": {"electron_barrier_eV": 1.49, "hole_barrier_eV": -0.56, "work_of_separation_J_per_m2": 0.41, "shortest_distance_across_A": 3.33, "interface_dipole_eV": 0.42}, "standard_errors": {"electron_barrier_eV": 0.56, "hole_barrier_eV": 0.56, "interface_dipole_eV": 0.56}, "definitions": {"electron_barrier_eV": "The substrate's conduction edge less the Fermi level.", "hole_barrier_eV": "The Fermi level less the substrate's valence edge.", "work_of_separation_J_per_m2": "The energy to part the interface into two relaxed slabs, with the film still strained.", "shortest_distance_across_A": "The shortest distance between an atom of the substrate and one of the film.", "interface_dipole_eV": "How far joining raises the film's levels against the substrate's, from where a common vacuum level puts them.", "standard_errors": "Rough allowances for tied endings, a field in a slab, charge in r²SCAN's bands or a semimetal's gap on the k-mesh. They aren't statistical, and leave out the method's own error."}, "search": ["the learned potential PET-MAD, with D3's dispersion, relaxed 32 placings, and has a work of separation of 0.61 J/m² for this one", "Ca₄Bi₂O ends, before relaxing and in one cell of its face, in Ca, Bi at 0.4 Å, Ca₂O at 2.7 Å", "ZrTe ends, before relaxing and in one cell of its face, in Te, Zr at 1.1 Å"], "other_endings": [], "bonding": "shortest distance across 3.33 Å (Te–Ca, the film's atom first); contacts within 1.17 times their covalent radii and 0.7 Å of both atoms' shortest: Te–Ca 5.4 per nm² at 3.33–3.43 Å", "structure": {"cell_A": [[4.722, 9.444, 0.0], [-9.444, 4.722, 0.0], [0.0, 0.0, 50.4]], "symbols": "Ca Bi Ca Ca O Bi Ca Ca Bi Ca Ca O Bi Ca Ca Bi Ca Ca O Bi Ca Ca Bi Ca Ca O Bi Ca Ca Bi Ca Ca O Bi Ca Ca Bi Ca Ca O Bi Ca Ca Bi Ca Ca O Bi Ca Ca Bi Ca Ca O Bi Ca Ca Bi Ca Ca O Bi Ca Ca Bi Ca Ca O Bi Ca Ca Bi Ca Ca O Bi Ca Ca Bi Ca Ca O Bi Ca Ca Bi Ca Ca O Bi Ca Ca Bi Ca Ca O Bi Ca Ca Bi Ca Ca O Bi Ca Zr Te Zr Te Zr Te Zr Te Zr Te Zr Te Zr Te Zr Te Zr Te Zr Te Zr Te Zr Te Zr Te Zr Te Zr Te Zr Te Zr Te Zr Te Zr Te Zr Te Zr Te Zr Te Zr Te Zr Te Zr Te Zr Te Zr Te Zr Te Zr Te Zr Te Zr Te Zr Te", "substrate_atoms": 105, "positions_from_the_learned_potential_A": [[-4.72, 4.72, 7.18], [-2.37, 7.08, 7.33], [-2.36, 4.72, 9.71], [-4.72, 7.08, 9.71], [-4.72, 4.72, 9.64], [-2.36, 7.08, 12.03], [-4.72, 4.72, 12.4], [-2.36, 7.08, 15.26], [-4.72, 4.72, 15.63], [-4.72, 7.08, 17.94], [-2.36, 4.72, 17.94], [-2.36, 7.08, 17.94], [-4.72, 4.72, 20.26], [-2.36, 7.08, 20.63], [-4.72, 4.72, 23.49], [-2.36, 7.08, 23.86], [-2.4, 4.72, 26.17], [-4.72, 7.08, 26.17], [-4.73, 4.72, 25.9], [-2.39, 7.06, 28.49], [0.02, 9.43, 28.8], [-4.72, 9.44, 7.18], [-2.37, 11.8, 7.33], [-2.36, 9.44, 9.71], [-4.72, 11.8, 9.71], [-4.72, 9.44, 9.64], [-2.36, 11.8, 12.03], [-4.72, 9.44, 12.4], [-2.36, 11.8, 15.26], [-4.72, 9.44, 15.63], [-4.72, 11.8, 17.94], [-2.36, 9.44, 17.94], [-2.36, 11.8, 17.94], [-4.72, 9.44, 20.26], [-2.36, 11.8, 20.63], [-4.72, 9.44, 23.49], [-2.36, 11.8, 23.86], [-2.4, 9.44, 26.19], [-4.72, 11.81, 26.18], [-4.72, 9.45, 25.91], [-2.39, 11.83, 28.48], [-4.69, 4.72, 29.26], [4.72, 9.44, 7.18], [-7.09, 7.08, 7.33], [-7.09, 4.72, 9.71], [-0.0, 2.36, 9.71], [4.72, 9.44, 9.64], [-7.08, 7.08, 12.03], [0.0, 0.0, 12.4], [-7.08, 7.08, 15.26], [0.0, 0.0, 15.63], [-0.0, 2.36, 17.94], [-7.08, 4.72, 17.94], [-7.08, 7.08, 17.94], [0.0, 0.0, 20.26], [-7.08, 7.08, 20.63], [0.0, 0.0, 23.49], [-7.08, 7.08, 23.86], [-7.08, 4.72, 26.17], [0.02, 2.33, 26.18], [-9.44, 4.72, 25.88], [-7.05, 7.06, 28.47], [-4.73, 9.43, 29.26], [-0.0, 4.72, 7.18], [2.36, 7.08, 7.33], [2.36, 4.72, 9.71], [-0.0, 7.08, 9.71], [-0.0, 4.72, 9.64], [2.36, 7.08, 12.03], [-0.0, 4.72, 12.4], [2.36, 7.08, 15.26], [-0.0, 4.72, 15.63], [0.0, 7.08, 17.94], [2.36, 4.72, 17.94], [2.36, 7.08, 17.94], [-0.0, 4.72, 20.26], [2.36, 7.08, 20.63], [-0.0, 4.72, 23.49], [2.36, 7.08, 23.86], [-7.04, 9.45, 26.18], [0.0, 7.09, 26.19], [0.01, 4.72, 26.26], [2.39, 7.1, 28.5], [-0.02, 0.03, 29.33], [-0.0, 9.44, 7.18], [-2.37, 2.36, 7.33], [2.36, 9.44, 9.71], [-0.0, 11.8, 9.71], [-0.0, 9.44, 9.64], [-2.36, 2.36, 12.03], [-0.0, 9.44, 12.4], [-2.36, 2.36, 15.26], [-0.0, 9.44, 15.63], [-4.72, 2.36, 17.94], [2.36, 9.44, 17.94], [-2.36, 2.36, 17.94], [-0.0, 9.44, 20.26], [-2.36, 2.36, 20.63], [-0.0, 9.44, 23.49], [-2.36, 2.36, 23.86], [2.4, 9.44, 26.17], [-4.73, 2.39, 26.18], [-0.01, 9.45, 26.24], [-2.36, 2.36, 28.45], [-0.01, 4.72, 28.77], [-6.0, 7.03, 43.22], [-3.64, 5.84, 42.26], [-6.59, 8.79, 40.03], [-4.23, 7.61, 38.87], [-6.0, 7.03, 36.67], [-3.64, 5.86, 35.51], [-6.6, 8.8, 33.32], [-4.27, 7.61, 31.99], [-3.64, 11.75, 43.22], [-1.28, 10.57, 42.26], [-4.23, 13.52, 40.03], [-1.87, 12.33, 38.87], [-3.64, 11.75, 36.67], [-1.28, 10.57, 35.51], [-4.22, 13.5, 33.34], [-1.86, 12.36, 32.05], [-4.82, 3.49, 43.22], [-2.46, 2.3, 42.26], [-5.41, 5.25, 40.03], [-3.05, 4.07, 38.87], [-4.82, 3.49, 36.67], [-2.46, 2.3, 35.51], [-5.43, 5.26, 33.34], [-3.07, 4.08, 32.01], [-1.28, 4.67, 43.22], [1.08, 3.48, 42.26], [-1.87, 6.43, 40.03], [0.49, 5.25, 38.87], [-1.28, 4.67, 36.66], [1.07, 3.48, 35.51], [-1.88, 6.45, 33.28], [0.49, 5.24, 31.97], [-2.46, 8.21, 43.22], [-0.1, 7.02, 42.26], [-3.05, 9.97, 40.03], [-0.69, 8.79, 38.87], [-2.46, 8.21, 36.66], [-0.1, 7.03, 35.48], [-3.04, 9.96, 33.32], [-0.69, 8.81, 31.97], [1.08, 9.39, 43.22], [3.44, 8.2, 42.26], [0.49, 11.15, 40.03], [2.85, 9.97, 38.87], [1.08, 9.38, 36.66], [3.43, 8.2, 35.51], [0.49, 11.16, 33.31], [2.87, 9.96, 32.0], [-0.1, 1.12, 43.22], [-7.18, 4.66, 42.26], [-0.69, 2.89, 40.03], [-7.77, 6.43, 38.87], [-0.11, 1.12, 36.67], [-7.18, 4.67, 35.54], [-0.69, 2.88, 33.31], [-7.79, 6.4, 32.04], [2.26, 5.85, 43.22], [-4.82, 9.39, 42.26], [1.67, 7.61, 40.03], [-5.41, 11.15, 38.87], [2.26, 5.84, 36.66], [-4.82, 9.39, 35.51], [1.68, 7.6, 33.28], [-5.37, 11.15, 32.0]], "relaxed_positions_A": [[-4.72, 4.72, 7.18], [-2.37, 7.08, 7.33], [-2.36, 4.72, 9.71], [-4.72, 7.08, 9.71], [-4.72, 4.72, 9.64], [-2.36, 7.08, 12.03], [-4.72, 4.72, 12.4], [-2.36, 7.08, 15.26], [-4.72, 4.72, 15.63], [-4.72, 7.08, 17.94], [-2.36, 4.72, 17.94], [-2.36, 7.08, 17.94], [-4.72, 4.72, 20.26], [-2.36, 7.08, 20.63], [-4.72, 4.72, 23.49], [-2.36, 7.08, 23.86], [-2.39, 4.71, 26.16], [-4.72, 7.07, 26.16], [-4.73, 4.72, 25.97], [-2.38, 7.05, 28.51], [-0.01, 9.42, 28.74], [-4.72, 9.44, 7.18], [-2.37, 11.8, 7.33], [-2.36, 9.44, 9.71], [-4.72, 11.8, 9.71], [-4.72, 9.44, 9.64], [-2.36, 11.8, 12.03], [-4.72, 9.44, 12.4], [-2.36, 11.8, 15.26], [-4.72, 9.44, 15.63], [-4.72, 11.8, 17.94], [-2.36, 9.44, 17.94], [-2.36, 11.8, 17.94], [-4.72, 9.44, 20.26], [-2.36, 11.8, 20.63], [-4.72, 9.44, 23.49], [-2.36, 11.8, 23.86], [-2.4, 9.44, 26.17], [-4.72, 11.82, 26.16], [-4.72, 9.44, 25.98], [-2.41, 11.82, 28.49], [-4.67, 4.69, 29.13], [4.72, 9.44, 7.18], [-7.09, 7.08, 7.33], [-7.09, 4.72, 9.71], [-0.0, 2.36, 9.71], [4.72, 9.44, 9.64], [-7.08, 7.08, 12.03], [0.0, 0.0, 12.4], [-7.08, 7.08, 15.26], [0.0, 0.0, 15.63], [0.0, 2.36, 17.94], [-7.08, 4.72, 17.94], [-7.08, 7.08, 17.94], [0.0, 0.0, 20.26], [-7.08, 7.08, 20.63], [0.0, 0.0, 23.49], [-7.08, 7.08, 23.86], [-7.09, 4.72, 26.17], [0.02, 2.34, 26.16], [-9.44, 4.73, 25.94], [-7.04, 7.08, 28.49], [-4.73, 9.44, 29.13], [-0.0, 4.72, 7.18], [2.36, 7.08, 7.33], [2.36, 4.72, 9.71], [-0.0, 7.08, 9.71], [-0.0, 4.72, 9.64], [2.36, 7.08, 12.03], [0.0, 4.72, 12.4], [2.36, 7.08, 15.26], [0.0, 4.72, 15.63], [0.0, 7.08, 17.94], [2.36, 4.72, 17.94], [2.36, 7.08, 17.94], [0.0, 4.72, 20.26], [2.36, 7.08, 20.63], [0.0, 4.72, 23.49], [2.36, 7.08, 23.86], [-7.04, 9.45, 26.16], [0.0, 7.08, 26.17], [0.01, 4.72, 26.25], [2.38, 7.11, 28.51], [-0.04, 0.06, 29.2], [-0.0, 9.44, 7.18], [-2.37, 2.36, 7.33], [2.36, 9.44, 9.71], [-0.0, 11.8, 9.71], [-0.0, 9.44, 9.64], [-2.36, 2.36, 12.03], [0.0, 9.44, 12.4], [-2.36, 2.36, 15.26], [0.0, 9.44, 15.63], [-4.72, 2.36, 17.94], [2.36, 9.44, 17.94], [-2.36, 2.36, 17.94], [0.0, 9.44, 20.26], [-2.36, 2.36, 20.63], [0.0, 9.44, 23.49], [-2.36, 2.36, 23.86], [2.39, 9.45, 26.17], [-4.73, 2.38, 26.17], [-0.01, 9.45, 26.26], [-2.35, 2.36, 28.49], [0.01, 4.74, 28.73], [-6.0, 7.02, 43.22], [-3.64, 5.84, 42.26], [-6.59, 8.79, 40.03], [-4.23, 7.61, 38.87], [-6.0, 7.02, 36.65], [-3.63, 5.85, 35.5], [-6.6, 8.78, 33.32], [-4.26, 7.62, 32.01], [-3.64, 11.74, 43.22], [-1.28, 10.56, 42.26], [-4.23, 13.51, 40.03], [-1.87, 12.33, 38.87], [-3.64, 11.74, 36.65], [-1.27, 10.57, 35.52], [-4.22, 13.49, 33.35], [-1.84, 12.35, 32.09], [-4.82, 3.48, 43.22], [-2.46, 2.3, 42.26], [-5.41, 5.25, 40.03], [-3.05, 4.07, 38.87], [-4.81, 3.48, 36.65], [-2.46, 2.3, 35.52], [-5.42, 5.26, 33.35], [-3.07, 4.08, 32.03], [-1.28, 4.66, 43.22], [1.08, 3.48, 42.26], [-1.87, 6.43, 40.03], [0.49, 5.25, 38.87], [-1.28, 4.66, 36.64], [1.08, 3.47, 35.51], [-1.87, 6.44, 33.28], [0.48, 5.23, 31.99], [-2.46, 8.2, 43.22], [-0.1, 7.02, 42.26], [-3.05, 9.97, 40.03], [-0.69, 8.79, 38.87], [-2.45, 8.2, 36.64], [-0.1, 7.02, 35.48], [-3.03, 9.96, 33.33], [-0.67, 8.81, 31.99], [1.08, 9.38, 43.22], [3.45, 8.2, 42.26], [0.49, 11.15, 40.03], [2.85, 9.97, 38.87], [1.08, 9.37, 36.64], [3.43, 8.19, 35.51], [0.5, 11.15, 33.33], [2.88, 9.95, 32.03], [-0.1, 1.12, 43.22], [-7.18, 4.66, 42.26], [-0.69, 2.89, 40.03], [-7.77, 6.43, 38.87], [-0.1, 1.11, 36.65], [-7.18, 4.66, 35.53], [-0.7, 2.88, 33.33], [-7.81, 6.39, 32.07], [2.27, 5.84, 43.22], [-4.82, 9.38, 42.26], [1.67, 7.61, 40.03], [-5.41, 11.15, 38.87], [2.26, 5.83, 36.64], [-4.82, 9.38, 35.5], [1.68, 7.59, 33.28], [-5.37, 11.14, 32.01]], "largest_force_eV_per_A": 0.022}, "notes_on_the_results": {"warnings": ["The Fermi level has reached r²SCAN's own valence band, whose carriers hold it back, so the barriers are less sure. The edges are read just behind the relaxed atoms.", "A negative barrier's size isn't reliable, since the edges were corrected after the charge had settled, and the k-mesh misses the band's extremum. It means that there is little or no barrier, and that the other is about the gap."]}, "run_times": ["structure search with the learned potential PET-MAD and D3 (169 atoms): 139 s on 16 vCPUs (Intel Xeon).", "r²SCAN+rVV10 potentials and edges of a bulk crystal in our DFT code (7 atoms): 9 s on 16 vCPUs (Intel Xeon).", "HSE06 band edges of a bulk crystal in our DFT code (7 atoms): 7 s on 16 vCPUs (AMD EPYC).", "r²SCAN+rVV10 relaxation of a slab in our DFT code, 3 runs (64 to 169 atoms): 39 to 855 s each on 16 vCPUs (AMD EPYC).", "r²SCAN+rVV10 single point of a slab in our DFT code (169 atoms): 694 s on 60 vCPUs (AMD EPYC).", "r²SCAN+rVV10 single point of a slab in our DFT code, 2 runs (64 to 105 atoms): 59 to 293 s each on 16 vCPUs (AMD EPYC, Intel Xeon)."]}